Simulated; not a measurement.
{"formula": "Ra2CuHgO4", "space_group": "P4/mmm", "property": "magnetic ground state among collinear orders", "method": {"name": "r²SCAN", "program": "dft", "known_error": "On insulators without a U in our tests, it told rightly whether a magnet has a net moment or is an antiferromagnet in 124 of 135, missed measured ordered moments by 0.4 μB on average, and gave an order to 9 of 22 that really have none."}, "notes": ["The moments are spins alone, and a site's is that within a sphere whose radius is about 0.4 of its atom's shortest bond.", "The values with spin–orbit coupling rest on a further run, with no atom moved and the spins started along c. All the others leave it out.", "One compound that might be among its lowest competing phases, Ra₈Cu₄Hg₄O₁₇ (structure by analogy, space group C2/m, with 33 atoms in its primitive cell), went uncalculated, so the energy above the hull may be too low.", "Nearly all the compounds of Ra from which the hull is built are copies of like elements' compounds, so a missing competing phase is likelier than usual."], "caution": "Some of these results are doubtful; see the notes after them.", "structure": {"cell": {"a": 3.948, "c": 9.866}, "sites": [["Ra", "2g", 0, 0, 0.2001], ["Cu", "1c", 0.5, 0.5, 0], ["Hg", "1d", 0.5, 0.5, 0.5], ["O", "2f", 0, 0.5, 0], ["O", "2h", 0.5, 0.5, 0.2999]], "relaxed_in": "r²SCAN", "starting_structure": "a guess, made by putting other elements into another crystal's structure, with its cell estimated from like compounds, by learned potentials and a fit to DFT's volumes"}, "values": {"magnetic_order": "antiferromagnetic", "kind_of_order_is_decided_in_this_method": true, "net_moment_μB_per_formula_unit": 0.0, "site_moments_μB": {"Cu": [0.48, -0.48]}, "with_spin_orbit": {"sizes_of_spin_moments_μB": {"Cu": 0.47}}, "without_it_on_the_same_k_points": {"sizes_of_spin_moments_μB": {"Cu": 0.47}}, "list_of_orders": [{"order": "the ground state's order (spins opposed in all of the Cu–Cu pairs at 3.94 Å and all at 9.90 Å)", "energy_meV_per_magnetic_atom": -50}, {"order": "spins opposed in all of the Cu–Cu pairs at 3.94 Å and none at 9.90 Å", "energy_meV_per_magnetic_atom": -39}, {"order": "no moments", "energy_meV_per_magnetic_atom": -1.1}, {"order": "parallel spins (0.1 μB on Cu)", "energy_meV_per_magnetic_atom": 0}]}, "ground_state": {"method": "r²SCAN", "program": "dft", "energy_above_hull_meV_per_atom": 0}, "notes_on_the_results": {"notes": ["By their coarse meshes of k-points, the list's energies can be several meV off.", "Spins are opposed in all of the Cu–Cu pairs at 3.95 Å and in none at 5.58 Å. The spins form alternating (111) layers, 2.7 Å apart. The pairs that O bridges at over 140° are Cu–O–Cu at 3.95 Å (180°), all opposed.", "This is the lowest state found from nine collinear starts. The list's distances and energies, per Cu, are from rougher runs with fewer k-points, on the structure relaxed from parallel spins. With the two compared states relaxed and with the full k-points, this state lies 49 meV per Cu below the state without moments. In the list, the states at −1.1 and 0 are metals.", "Without a U, the gap in r²SCAN of a compound with moments on an open d shell can be several times too narrow."]}}